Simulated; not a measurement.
{"property": "energy of slip along a plane", "host": "TiAl", "host_structure": "L1₀", "slip": "slip by 1/2[1 -1 0] on (1 1 1)", "condition": "+3% of normal strain", "series": ["The slip by 1/2[1 -1 0] on (1 1 1) in L1₀ TiAl, by normal strain"], "definition": "It's the generalised stacking-fault energy: the excess over the perfect crystal, for each unit of area, as the crystal above a plane slips on that below. Its highest value is the unstable fault energy, and isn't a dislocation's Peierls barrier. On the straight path the atoms and the cell relax only along the normal. Its second half mirrors its first. On the free path they also relax sideways, at right angles to the vector. No atom relaxes along the vector, and the plane keeps its smallest cell, so a lower route may exist. The strain lies along the normal, with the plane's lattice held. Every functional's energy is at r²SCAN's constant normal stress, and counts the work done against that, which is most of the strain's effect, so their agreement on it says little.", "method": "r²SCAN, with plane waves and PAW, in a leaning periodic cell of 18 atoms with no vacuum, and one slip plane in its 21 Å. The learned potential PET-MAD mapped 121 shifts, up to 1.0 Å to either side of the straight path, in the unstrained neutral crystal. Its lowest route gave the free path's starts. The plane waves faded out smoothly about a cutoff of 360 eV, with Gaussian smearing of 0.2 eV, and energies are taken to zero width. It was relaxed on 12×7×2 (generalised) k-points, and its energy is on 20×11×2 (generalised). The DFT code's search for lower electronic states ran on each final structure, and included magnetic ones. PBEsol, RPBE and LDA repeated the highest points as single points on r²SCAN's structures, at 330, 330 and 330 eV. The structures were scaled by 0.994 for PBEsol, 1.012 for RPBE and 0.984 for LDA, which brings the pure host to that functional's own volume. There is no spin–orbit coupling, and no vibration or temperature. Neighbours are listed out to 3.43 Å, or to 1.22 times the nearest one's distance if that is more.", "known_errors": "The energy of slip hasn't been checked against measurements. Cells half as long again moved six curves' tops by 0.3% on average. A search on a wider grid, with about four times the points, found no lower unbroken path for any of 20 curves drawn at random. The effect of strain or of carriers hasn't been checked against measurements.", "geometry_r2SCAN": {"vector_in_the_printed_cells_ang": [-2.812, 0.0, 0.0], "its_length_ang": 2.812, "gap_between_the_atomic_planes_ang": 2.382}, "straight_path": {"highest_energy_mJ_per_m2": {"r2SCAN": 801, "PBEsol": 736, "RPBE": 649, "LDA": 770}, "agreement": "The methods agree on the sign. They span 152, or 21% of their mean size.", "its_share_of_the_vector": 0.5, "steepest_slope_r2SCAN_GPa": 9.75, "curve_r2SCAN": {"share_of_the_vector": [0.1, 0.2, 0.3, 0.4, 0.5], "energy_mJ_per_m2": [96.8, 336, 594, 750, 801], "restoring_stress_GPa": [6.51, 9.61, 7.55, 3.56, 0.0], "expansion_along_the_normal_ang": [0.03, 0.09, 0.18, 0.25, 0.28], "shortest_distance_across_the_plane_ang": ["Al–Ti 2.80", "Ti–Al 2.77", "Ti–Al 2.78", "Al–Ti 2.81", "Al–Ti 2.82"]}, "at_the_highest_point_r2SCAN": {"on_the_coarser_mesh_mJ_per_m2": 810, "nearest_inequivalent_atoms": [{"element": "Ti", "height_ang": -3.68, "neighbours_ang": "2 Ti at 2.812, 4 Al at 2.843, 2 Al at 2.865, 1 Ti at 2.865, 2 Al at 2.898, 1 Ti at 2.899", "bader_charge_e": 0.76}, {"element": "Al", "height_ang": -3.66, "neighbours_ang": "2 Al at 2.812, 1 Al at 2.820, 4 Ti at 2.843, 1 Al at 2.883, 2 Ti at 2.909, 2 Ti at 2.914", "bader_charge_e": -0.73}, {"element": "Al", "height_ang": -1.34, "neighbours_ang": "2 Al at 2.812, 1 Ti at 2.815, 1 Al at 2.820, 4 Ti at 2.844, 2 Ti at 2.865", "bader_charge_e": -0.83}, {"element": "Ti", "height_ang": -1.26, "neighbours_ang": "2 Ti at 2.812, 1 Al at 2.815, 4 Al at 2.844, 1 Ti at 2.899, 2 Al at 2.914, 2 Ti at 3.362", "bader_charge_e": 0.8}, {"element": "Al", "height_ang": 1.42, "neighbours_ang": "2 Al at 2.812, 1 Ti at 2.815, 1 Al at 2.820, 4 Ti at 2.844, 2 Ti at 2.865", "bader_charge_e": -0.83}, {"element": "Ti", "height_ang": 3.76, "neighbours_ang": "2 Ti at 2.812, 4 Al at 2.843, 2 Al at 2.865, 1 Ti at 2.865, 2 Al at 2.898, 1 Ti at 2.899", "bader_charge_e": 0.76}], "cell_ang": [[2.812, 0.0, 0.0], [0.0, 4.941, 0.0], [-1.406, 0.416, 21.713]], "atoms_ang": ["Ti 0.000 3.340 1.037", "Al 1.406 0.870 1.036", "Ti 0.000 1.739 3.418", "Al 1.406 4.210 3.414", "Ti 0.000 0.139 5.794", "Al 1.406 2.609 5.812", "Ti 0.000 3.479 8.211", "Al 1.406 1.008 8.134", "Ti 1.406 1.878 10.811", "Al 0.000 4.349 10.888", "Ti 1.406 0.277 13.228", "Al 0.000 2.748 13.210", "Ti 1.406 3.618 15.604", "Al 0.000 1.147 15.608", "Ti 1.406 2.017 17.985", "Al 0.000 4.487 17.986", "Ti 1.406 0.416 20.368", "Al 0.000 2.886 20.368"]}}, "free_path": {"highest_energy_mJ_per_m2": {"r2SCAN": 546, "PBEsol": 480, "RPBE": 443, "LDA": 504}, "agreement": "The methods agree on the sign. They span 103, or 21% of their mean size.", "its_share_of_the_vector": 0.34, "curve_r2SCAN": {"share_of_the_vector": [0.1, 0.2, 0.3, 0.34, 0.4, 0.5, 0.6, 0.7, 0.8, 0.9], "energy_mJ_per_m2": [93.9, 316, 514, 546, 496, 398, 496, 514, 316, 93.9], "restoring_stress_GPa": [6.35, 8.27, 4.33, 1.0, -4.64, 0.0, 4.64, -4.33, -8.27, -6.35], "expansion_along_the_normal_ang": [0.03, 0.08, 0.11, 0.1, 0.03, 0.0, 0.03, 0.11, 0.08, 0.03], "move_to_the_side_ang": [0.1, -0.03, -0.25, -0.4, -0.68, -0.81, -0.68, -0.25, -0.03, 0.1], "shortest_distance_across_the_plane_ang": ["Al–Ti 2.80", "Al–Ti 2.80", "Al–Ti 2.85", "Al–Al 2.85", "Ti–Ti 2.77", "Ti–Ti 2.81", "Ti–Ti 2.77", "Al–Ti 2.85", "Al–Ti 2.80", "Al–Ti 2.80"]}, "at_the_highest_point_r2SCAN": {"on_the_coarser_mesh_mJ_per_m2": 554, "nearest_inequivalent_atoms": [{"element": "Ti", "height_ang": -1.28, "neighbours_ang": "2 Al at 2.802, 2 Ti at 2.812, 1 Ti at 2.869, 2 Al at 2.877, 2 Al at 2.883, 1 Ti at 2.883, 1 Al at 2.893, 1 Ti at 3.292", "bader_charge_e": 0.75}, {"element": "Al", "height_ang": -1.24, "neighbours_ang": "2 Ti at 2.802, 2 Al at 2.812, 1 Al at 2.853, 2 Ti at 2.883, 3 Ti at 2.892, 1 Al at 2.893, 1 Al at 3.267", "bader_charge_e": -0.77}, {"element": "Al", "height_ang": 1.21, "neighbours_ang": "2 Ti at 2.803, 2 Al at 2.812, 1 Al at 2.853, 2 Ti at 2.883, 3 Ti at 2.892, 1 Al at 2.893, 1 Al at 3.267", "bader_charge_e": -0.77}, {"element": "Ti", "height_ang": 1.24, "neighbours_ang": "2 Al at 2.803, 2 Ti at 2.812, 1 Ti at 2.869, 2 Al at 2.877, 2 Al at 2.883, 1 Ti at 2.883, 1 Al at 2.893, 1 Ti at 3.292", "bader_charge_e": 0.75}, {"element": "Ti", "height_ang": 3.58, "neighbours_ang": "2 Ti at 2.812, 2 Al at 2.834, 2 Al at 2.851, 1 Ti at 2.869, 1 Ti at 2.884, 2 Al at 2.892, 2 Al at 2.910", "bader_charge_e": 0.76}, {"element": "Al", "height_ang": 3.62, "neighbours_ang": "2 Al at 2.812, 2 Ti at 2.834, 2 Ti at 2.851, 1 Al at 2.863, 2 Ti at 2.877, 2 Ti at 2.884, 1 Al at 2.893", "bader_charge_e": -0.74}], "cell_ang": [[2.812, 0.0, 0.0], [0.0, 4.941, 0.0], [-0.956, 0.813, 21.531]], "atoms_ang": ["Ti 0.000 3.332 1.136", "Al 1.406 0.864 1.138", "Ti 0.000 1.718 3.519", "Al 1.406 4.190 3.522", "Ti 0.000 5.057 5.918", "Al 1.406 2.576 5.887", "Ti 0.000 3.398 8.258", "Al 1.406 0.974 8.295", "Ti 1.856 2.383 10.781", "Al 0.450 4.807 10.745", "Ti 1.856 0.724 13.122", "Al 0.450 3.205 13.154", "Ti 1.856 4.063 15.521", "Al 0.450 1.591 15.518", "Ti 1.856 2.449 17.904", "Al 0.450 4.917 17.902", "Ti 1.856 0.826 20.286", "Al 0.450 3.297 20.286"]}}, "perfect_crystal_r2SCAN": {"space_group": "P4/mmm (123)", "unstrained_cell_to_which_the_indices_refer": {"a_ang": 3.977, "b_ang": 3.977, "c_ang": 4.062, "alpha": 90.0, "beta": 90.0, "gamma": 90.0}, "bulk_modulus_at_fixed_shape_and_sites_GPa": 121, "stress_xx_yy_zz_GPa_tension_positive": [1.8, 0.8, 7.2], "atoms": [{"element": "Ti", "neighbours_ang": "2 Ti at 2.812, 4 Al at 2.843, 2 Ti at 2.870, 4 Al at 2.899", "bader_charge_e": 0.76}, {"element": "Al", "neighbours_ang": "2 Al at 2.812, 4 Ti at 2.843, 2 Al at 2.870, 4 Ti at 2.899", "bader_charge_e": -0.76}]}, "notes_on_the_results": {"doubts": ["For 15 of the structures r²SCAN's search found a state with moments on most atoms of an element, of up to 0.9 μB, and up to 3.8 meV an atom lower. The host isn't a magnet, so that was taken as the functional's error, and the state without spin is given."]}, "run_times": ["r²SCAN relaxation of the perfect crystal, in the DFT code (2 atoms): 26 s on 8 vCPUs (AMD EPYC).", "a search of paths of slip on the learned potential PET-MAD (12 atoms): 27 s on 16 vCPUs (AMD EPYC).", "r²SCAN single points of the perfect crystal, in the DFT code (18 atoms): 1,154 s on 8 vCPUs (Intel Xeon).", "r²SCAN relaxations and single points along a slip, in the DFT code, 3 runs (18 atoms): 1,484 to 10,214 s each on 16 vCPUs (AMD EPYC, Intel Xeon, Intel Xeon 6975P-C).", "r²SCAN relaxations and single points along a slip, in the DFT code (18 atoms): 672 s on one H100.", "PBEsol search for the perfect crystal's volume, in the DFT code (2 atoms): 9 s on 8 vCPUs (AMD EPYC).", "PBEsol single points on r²SCAN's structures, in the DFT code (18 atoms): 156 s on 16 vCPUs (Intel Xeon 6975P-C).", "RPBE search for the perfect crystal's volume, in the DFT code (2 atoms): 12 s on 8 vCPUs (AMD EPYC).", "RPBE single points on r²SCAN's structures, in the DFT code (18 atoms): 268 s on 16 vCPUs (AMD EPYC 9755).", "LDA search for the perfect crystal's volume, in the DFT code (2 atoms): 6 s on 8 vCPUs (AMD EPYC).", "LDA single points on r²SCAN's structures, in the DFT code (18 atoms): 122 s on 16 vCPUs (AMD EPYC 9755)."]}